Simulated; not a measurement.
{"property": "nucleation of a metal on a surface: a small cluster, flat against heaped", "metal": "Rh", "atoms": 2, "substrate": "α-cristobalite SiO₂(101) with 4.9 F per nm²", "series": ["Rh clusters on α-cristobalite SiO₂(101) with 4.9 F per nm², by the number of atoms", "Clusters of 2 atoms on α-cristobalite SiO₂(101) with 4.9 F per nm², by the metal", "Clusters of 2 Rh atoms, by the substrate"], "slab": "The slab was cut from the bulk crystal, with two sheets of tetrahedra. Its lowest layers are held at the bulk's places, and their cut bonds are capped with H. Its top was annealed with the learned potential PET-MAD-S 1.6, and r²SCAN+rVV10 then chose among several forms. Its cell has 104 atoms.", "method": "Plane-wave PAW DFT, with a dipole correction, a 2×2 k-mesh and 0.03 eV of Gaussian smearing, from which the energies are extrapolated to none. r²SCAN+rVV10 (cutoff 570 eV) chose the structures. PBEsol (510 eV) and rev-vdW-DF2 (510 eV) relaxed those again wherever they give a value, with no wider search. All are on r²SCAN+rVV10's lattice. HSE06+D3(BJ) (510 eV) gives single points on r²SCAN+rVV10's structures. In the DFT code each final energy had a search for lower electronic states with collinear spins, which doesn't try every magnetic order. There is no spin–orbit, zero-point or thermal term, and no vibrations were calculated. The free atom is in each method's lowest state, which needn't be the real atom's.", "search": "The learned potentials PET-MAD-S v1.6.0 and PET-OMat-S v1.0.0 (with D3) and a third one relaxed 350 random, grown and altered starts, and any that split or came within 4.3 Å of its periodic image was dropped. r²SCAN+rVV10 at 450 eV on a 1×1 k-mesh shifted off Γ began to relax 20 of their low structures, and went on with 11, of which 6 had the full settings. A potential also chose some of the relaxations' steps, but every structure here ends on DFT's own forces (at most 0.06 eV/Å, or 0.08 in the other relaxed methods).", "definitions": "A cluster is heaped if an atom sits on top of others, or stands over 1.2 Å above one and clearly further from the slab, so an upright one counts. Any other is called flat, and can be tilted, puckered or even three-dimensional. Either may be a saddle. One under which a bond of the slab has parted counts apart, as reacted. Reactions, alloying and defects weren't searched for. But for their difference, the energies are of the lower of flat and heaped, and a positive binding is a gain.", "known_errors": "This method missed our own marks against measurements. In r²SCAN+rVV10, dimers' binding on metals had a median error of 47% (0.09 eV; always guessing the measured median gives 34%), too strong in 6 of 14, with the right sign in 10 of 11 changes over 0.1 eV. Lone atoms' binding, nearly all on metals, had a median error of 26% (0.53 eV; always guessing the measured median gives 15%), too strong in 21 of 26, with the right sign in 48 of 62 changes over 0.1 eV. Whether the flat cluster of six is the lower gave the observed wetting in 50 of 59 pairs, and wrongly said 'wets' in 9 and 'does not wet' in 0, while guessing that metals alone are wetted gets 50. No nitride, silica or passivated face was among these. A search of twice the effort from another seed, on 25 random pairs of this sort, ended over 0.1 eV lower for 8 of 129 structures and as much higher for 1 (by at most 1.2 eV, or 11% of that one's binding against free atoms). It found 6 forms that the first hadn't, and missed 3. With a denser mesh (and a metal one layer thicker) or a wider sheet, the binding per atom of 12 clusters of four against free atoms moved by at most 0.09 eV (2%). Heaped less flat moved by at most 0.11 eV (10% of its mean size), but for one case whose new search missed the lowest heap, by 2.0 eV.", "doubts": ["Some of these results are doubtful; see the notes after them."], "note": "Its flat form's atoms differ in height by 0.9 Å, so that form isn't a level layer.", "energies_eV": {"binding per atom, against lone adatoms": {"r²SCAN+rVV10": 0.65, "PBEsol": 0.6, "rev-vdW-DF2": 0.89, "HSE06+D3(BJ)": 0.63}, "binding of the last atom, against a lone adatom": {"r²SCAN+rVV10": 1.3, "PBEsol": 1.21, "rev-vdW-DF2": 1.78, "HSE06+D3(BJ)": 1.25}, "energy per atom over the bulk metal": {"r²SCAN+rVV10": 4.27, "PBEsol": 4.63, "rev-vdW-DF2": 4.23}, "binding per atom, against free atoms": {"r²SCAN+rVV10": 1.52, "PBEsol": 2.04, "rev-vdW-DF2": 1.88, "HSE06+D3(BJ)": 1.16}}, "agreement_on_the_sign": {"binding per atom, against lone adatoms": "all 4 methods agree"}, "forms_not_found": {"heaped": "Of the heaped structures that r²SCAN+rVV10 followed, 8 became flat."}, "reacted_over_the_lowest_intact_in_r²SCAN+rVV10_eV": -0.66, "structures_in_r²SCAN+rVV10": {"surface_cell_ang": [[12.86, 0.0], [-2.05, 12.69]], "flat": {"shape": "a line", "raised_atoms": 0, "distances_between_neighbours_ang": [2.21], "each_atom's_nearest_in_the_slab_ang": ["F 3.38", "O 2.49"], "heights_over_the_clean_slab's_highest_atom_but_H_ang": [1.5, 0.61], "largest_move_of_a_slab_atom_but_H_ang": 0.16, "bader_charge_e": 0.09, "atoms'_Hirshfeld_moments_muB": [2.2, 1.8], "moment_of_the_cell_muB": 4.0, "highest_filled_and_lowest_empty_level_on_the_mesh_from_the_vacuum_eV": [-4.96, -4.13], "binding_within_the_cluster_lifted_off_and_frozen_eV": 2.49, "binding_of_that_frozen_cluster_to_the_slab_eV": 0.55, "distance_to_its_periodic_image_ang": 11.0, "atoms_from_its_middle_ang": ["Rh 0.96 -0.30 0.45", "Rh -0.96 0.30 -0.45"], "nearest_slab_atoms_ang": ["O -2.23 1.04 -2.45", "F -3.77 -0.40 -1.05", "Si -3.58 0.13 -2.52", "O 0.21 1.24 -3.45", "F 1.80 2.27 -1.58"]}, "reacted": {"shape": "a line", "distances_between_neighbours_ang": [2.5], "each_atom's_nearest_in_the_slab_ang": ["O 2.02, Si 2.22, O 2.26, O 2.32", "O 2.02, F 2.27"], "heights_over_the_clean_slab's_highest_atom_but_H_ang": [-1.09, -0.42], "slab_bonds_parted": {"O–Si": 1}, "largest_move_of_a_slab_atom_but_H_ang": 1.57, "bader_charge_e": 0.16, "atoms'_Hirshfeld_moments_muB": [0.0, 0.0], "moment_of_the_cell_muB": 0.0, "highest_filled_and_lowest_empty_level_on_the_mesh_from_the_vacuum_eV": [-5.42, -4.23], "distance_to_its_periodic_image_ang": 10.7, "atoms_from_its_middle_ang": ["Rh 0.64 -1.02 -0.34", "Rh -0.64 1.02 0.34"], "nearest_slab_atoms_ang": ["O -1.16 -0.91 0.57", "Si 0.49 0.74 -1.68", "O 2.08 0.02 -1.73", "F -0.20 3.25 0.29", "O 0.70 -3.20 -1.12", "Si -0.17 3.43 -1.32", "Si -2.29 -1.50 -0.43", "O 0.90 2.36 -1.86", "O -1.76 -2.43 -1.66", "O -3.21 -0.33 -1.07", "Si -0.58 -3.41 -2.14", "O -1.68 3.22 -1.82", "O -0.19 0.44 -3.15", "Si 3.56 0.39 -1.20", "Si 1.99 -4.08 -0.66", "O 3.26 -3.11 -0.57"]}}, "states_in_HSE06+D3(BJ)": {"flat": {"moment_of_the_cell_muB": 4.0, "highest_filled_and_lowest_empty_level_on_the_mesh_from_the_vacuum_eV": [-4.99, -3.28]}, "clean slab": {"band_edges_from_the_vacuum_on_a_2x2_mesh_through_Gamma_eV": [-10.29, -2.06]}}, "lone_adatom": {"binding_against_the_free_atom_eV": {"r²SCAN+rVV10": 0.87, "PBEsol": 1.44, "rev-vdW-DF2": 0.99, "HSE06+D3(BJ)": 0.54}, "in_r²SCAN+rVV10": {"each_atom's_nearest_in_the_slab_ang": ["O 2.09, F 2.27"], "heights_over_the_clean_slab's_highest_atom_but_H_ang": [-0.81], "largest_move_of_a_slab_atom_but_H_ang": 0.54, "bader_charge_e": 0.11, "atoms'_Hirshfeld_moments_muB": [1.0], "moment_of_the_cell_muB": 1.0, "highest_filled_and_lowest_empty_level_on_the_mesh_from_the_vacuum_eV": [-5.4, -3.94]}}, "free_atom's_unpaired_electrons": {"r²SCAN+rVV10": 3.0, "PBEsol": 3.0, "rev-vdW-DF2": 3.0, "HSE06+D3(BJ)": 3.0}, "bulk_metal_cohesive_energy_eV": {"r²SCAN+rVV10": 5.79, "PBEsol": 6.67, "rev-vdW-DF2": 6.11}, "clean_slab_in_r²SCAN+rVV10": {"band_edges_from_the_vacuum_on_a_2x2_mesh_through_Gamma_eV": [-9.39, -2.32]}, "notes_on_the_results": {"doubts": ["The lone adatom lies 0.8 Å below the slab's highest atom but H, and so in the surface or a hollow of it.", "With 2 Rh a reacted structure lies lower in r²SCAN+rVV10, so the intact ones that the energies use are only metastable."]}, "run_times": ["relaxations with a learned potential, and not DFT, 6 runs (105 to 106 atoms): 1 to 18 s each on one shared H100.", "search for a cluster's structures on the learned potential PET-MAD-S v1.6.0, 2 runs (105 to 106 atoms): 280 to 770 s each on 8 vCPUs (AMD EPYC).", "search for a cluster's structures on the learned potential PET-OMat-S v1.0.0, 2 runs (105 to 106 atoms): 325 to 444 s each on 8 vCPUs (AMD EPYC, Intel Xeon).", "r²SCAN+rVV10 points of a first look at a cluster, in the DFT code, 16 runs (105 to 106 atoms): 221 to 2,053 s each on 8 vCPUs (AMD EPYC, Intel Xeon).", "r²SCAN+rVV10 points of a first look at a cluster (first steps chosen on PET-MAD-S v1.6.0, corrected to them), in the DFT code, 6 runs (105 to 106 atoms): 209 to 556 s each on 8 vCPUs (AMD EPYC, Intel Xeon).", "r²SCAN+rVV10 points of a first look at a cluster (first steps chosen on PET-OMat-S v1.0.0, corrected to them), in the DFT code, 6 runs (105 to 106 atoms): 354 to 715 s each on 8 vCPUs (Intel Xeon).", "r²SCAN+rVV10 points that relax a cluster, in the DFT code, 8 runs (105 to 106 atoms): 181 to 3,571 s each on 8 vCPUs (AMD EPYC, Intel Xeon).", "r²SCAN+rVV10 points that relax a cluster (first steps chosen on PET-MAD-S v1.6.0, corrected to them), in the DFT code, 4 runs (105 to 106 atoms): 104 to 2,479 s each on 8 vCPUs (AMD EPYC, Intel Xeon).", "r²SCAN+rVV10 points that relax a cluster, with the search for lower states, in the DFT code, 4 runs (105 to 106 atoms): 367 to 1,607 s each on 16 vCPUs (AMD EPYC, Intel Xeon).", "r²SCAN+rVV10 points that relax a cluster, with the search for lower states (first steps chosen on PET-MAD-S v1.6.0, corrected to them), in the DFT code, 2 runs (106 atoms): 1,350 to 3,037 s each on 16 vCPUs (Intel Xeon).", "r²SCAN+rVV10 points that relax a cluster (first steps chosen on PET-OMat-S v1.0.0, corrected to them), in the DFT code, 2 runs (105 to 106 atoms): 486 to 1,091 s each on 8 vCPUs (AMD EPYC, Intel Xeon).", "r²SCAN+rVV10 points that relax a cluster, with the search for lower states (first steps chosen on PET-OMat-S v1.0.0, corrected to them), in the DFT code (106 atoms): 5,743 s on 16 vCPUs (Intel Xeon).", "PBEsol points that relax a cluster, with the search for lower states, in the DFT code, 2 runs (105 to 106 atoms): 158 to 237 s each on 16 vCPUs (AMD EPYC, Intel Xeon).", "rev-vdW-DF2 points that relax a cluster, with the search for lower states, in the DFT code, 2 runs (105 to 106 atoms): 274 to 320 s each on 16 vCPUs (AMD EPYC, Intel Xeon).", "HSE06+D3(BJ) single point of a cluster on its slab, with the search for lower states, in the DFT code, 2 runs (105 to 106 atoms): 46 to 193 s each on one H200.", "r²SCAN+rVV10 single points of a cluster lifted off its slab, with the search for lower states, in the DFT code (2 atoms): 368 s on 8 vCPUs (Intel Xeon).", "r²SCAN+rVV10 relaxation of a clean slab (104 atoms): 128 s on 16 vCPUs (AMD EPYC).", "test of whether clusters break a slab's bonds, on the learned potential PET-MAD-S v1.6.0 (108 atoms): 300 s on 4 vCPUs (AMD EPYC).", "test of whether clusters break a slab's bonds, on the learned potential PET-OMat-S v1.0.0 (108 atoms): 251 s on 4 vCPUs (AMD EPYC).", "drawing of a cluster's random starts, 14 runs (105 to 110 atoms): 2 to 4 s each on 4 vCPUs (AMD EPYC).", "PBEsol relaxation of a clean slab, 2 runs (104 atoms): 28 to 77 s each on 16 vCPUs (AMD EPYC).", "rev-vdW-DF2 relaxation of a clean slab, 2 runs (104 atoms): 52 to 108 s each on 16 vCPUs (AMD EPYC).", "r²SCAN+rVV10 single point of a clean slab, with the search for lower states, in the DFT code (104 atoms): 101 s on 16 vCPUs (AMD EPYC).", "r²SCAN+rVV10 states of a free atom in the DFT code (1 atoms): 56 s on 8 vCPUs (AMD EPYC).", "r²SCAN+rVV10 relaxation of a bulk metal in the DFT code (1 atoms): 12 s on 8 vCPUs (AMD EPYC).", "r²SCAN+rVV10 single point of a clean slab, for its band edges, in the DFT code (104 atoms): 9 s on one H200.", "PBEsol single point of a clean slab, with the search for lower states, in the DFT code (104 atoms): 59 s on 16 vCPUs (AMD EPYC).", "PBEsol states of a free atom in the DFT code (1 atoms): 18 s on 8 vCPUs (AMD EPYC).", "PBEsol relaxation of a bulk metal in the DFT code (1 atoms): 8 s on 8 vCPUs (AMD EPYC).", "rev-vdW-DF2 single point of a clean slab, with the search for lower states, in the DFT code (104 atoms): 75 s on 16 vCPUs (AMD EPYC).", "rev-vdW-DF2 states of a free atom in the DFT code (1 atoms): 38 s on 8 vCPUs (AMD EPYC).", "rev-vdW-DF2 relaxation of a bulk metal in the DFT code (1 atoms): 8 s on 8 vCPUs (AMD EPYC).", "HSE06+D3(BJ) single point of a clean slab, with the search for lower states, in the DFT code (104 atoms): 43 s on one H200.", "HSE06+D3(BJ) states of a free atom in the DFT code (1 atoms): 57 s on 8 vCPUs (AMD EPYC).", "HSE06+D3(BJ) single point of a clean slab, for its band edges, in the DFT code (104 atoms): 10 s on one H100."]}